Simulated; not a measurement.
{"property": "how strain changes a point defect's energies", "host": "β-Si3N4", "formula": "Si3N4", "defect": "Tc on a site of Si", "symbol": "Tc_Si", "method": "Plane-wave PAW DFT, in a supercell of 168 sites with one k-point away from Γ, Gaussian smearing of 0.01 eV and no symmetry, at 0 K and without vibrations, dispersion or spin–orbit coupling. Each charge starts from its own lowest site, structure and spin, which a search of many sites, rebonded shapes and random moves had found in r²SCAN and HSE06, without strain. HSE06 relaxed the atoms to 0.005 eV/Å without strain, and to 0.01 at each strain of the series. DD-r²SCAN and r²SCAN each moved the atoms again, without strain. Each method has its own lattice and elastic constants, and its cutoff's middle is 510 eV in HSE06, 570 eV in DD-r²SCAN and 570 eV in r²SCAN. DD-r²SCAN is a dielectric-dependent global hybrid on r²SCAN, whose 24.8% of exact exchange is the inverse of r²SCAN's optical permittivity. Each relaxed cell was searched for lower electronic states, with an open shell's net spin held. A strained one starts from the unstrained structure and magnetic order, so another form may come lower under strain. Dipoles come from the stress less the perfect supercell's, averaged over the defect's own symmetry. Charged formation energies have Kumagai and Oba's correction, with r²SCAN's static permittivity and its slope in the strain. Their dipoles take the band edge's own slope, in place of the program's estimated offset.", "known_error": "Against measurements, and as a share of their mean size, HSE06 missed the volumes of 12 dopants in Si, Ge, GaAs and diamond by 20% on average, the pressure shifts of 16 levels in Si, Ge, GaAs and InP by 19%, and the traceless dipoles of 6 defects in Si and diamond by 26%, with every clear sign right. Most of those levels' shifts are largely the band's own. No other host was checked, and so no oxide or nitride.", "definitions": "Strain and stress are positive in tension. The conventional cell's a lies along x and its b in the plane of x and y, and tensors are listed as xx, yy, zz, yz, xz and xy. The elastic dipole is minus the formation energy's slope in the strain, with the atoms' chemical potentials fixed. The relaxation volume is that energy's slope in the pressure, where 1 Å³ is 6.24 meV/GPa. It's the crystal's change of volume at a fixed number of sites. An atom's listed neighbours are only its nearest, and may leave out bonds that are over about a tenth longer. A charged defect's values depend on where its electrons go, and have the Fermi level tied to the valence band's top unless they name the conduction band. Where a strain splits either edge, dipoles and slopes take its mean, while the series takes the highest valence state and the lowest conduction one. Under biaxial strain the crystal is a film on the named plane with a free face, and under uniaxial stress a bar along the named direction with free sides, both by linear elasticity. Slopes are for the printed orientation under each equivalent plane or direction. The series takes at each sign the one that lowers the energy most, as if the defect could turn. Each charge is oriented and turned by itself, so the difference of two charges' printed slopes needn't be a level's. The values hold only for the printed form and its copies under the host's symmetry. Any form on an unlike site or along an unlike bond wasn't strained, though it can lie close in energy and have slopes of the other sign.", "notes": ["By the search it can also take the charge -6, -5, -2 and +2, at which it wasn't strained.", "All the methods share a supercell and k-point that needn't have the host's symmetry. Where an unpaired electron has nearly equal orbitals to choose from, that can pick one or turn the dipole."], "host_crystal": {"space_group": "P6_3/m", "a_b_c_Å": {"HSE06": [7.598, 7.598, 2.903], "DD-r²SCAN": [7.566, 7.566, 2.892], "r²SCAN": [7.605, 7.605, 2.906]}, "volume_per_atom_Å3": {"HSE06": 10.36, "DD-r²SCAN": 10.24, "r²SCAN": 10.4}, "bulk_modulus_GPa": {"HSE06": 257, "DD-r²SCAN": 269, "r²SCAN": 254}, "elastic_constants_in_HSE06_GPa": {"C11": 439, "C12": 199, "C13": 116, "C33": 571, "C44": 109, "C66": 120}, "band_gap_eV": {"HSE06": 5.78, "DD-r²SCAN": 7.01, "r²SCAN": 4.99}, "gap_under_pressure_meV_per_GPa": {"HSE06": 13.8, "DD-r²SCAN": 14.1, "r²SCAN": 14.4}, "dipole_to_add_per_unit_charge_for_the_conduction_band_in_HSE06_eV": [-4.3, -4.3, 21.1, 0.0, 0.0, 0.0]}, "states": [{"charge": 1, "net_spin_μB": 2, "structure_in_HSE06": {"point_group_within_0.04_Å": "m", "in_words": "One Tc has 4 N at 1.83 to 1.92 Å, and lies 0.19 Å from a site of Si, which in the perfect crystal has 4 neighbours at a mean 1.73 Å. The largest moments, in μB, are 1.35 on Tc, 0.13 on N, 0.12 on N and 0.12 on N.", "nearest_atoms_Å": ["Tc 0.00 0.00 0.00", "N 1.35 -1.24 0.00", "N -0.24 0.94 -1.61", "N -0.24 0.94 1.61", "N -1.56 -1.11 0.00"]}, "Bader_charges_and_volumes_in_HSE06": "Tc +1.93 e and 11.6 Å³; the perfect host's N -2.39 e and 15.7 Å³; the perfect host's Si +3.19 e and 3.2 Å³", "elastic_dipole_eV": {"HSE06": [8.6, 9.8, 13.6, 0.0, 0.0, -3.8], "DD-r²SCAN": [9.2, 10.4, 14.2, 0.0, 0.0, -3.9], "r²SCAN": [9.0, 10.3, 14.1, 0.0, 0.0, -3.8]}, "relaxation_volume_Å3": {"HSE06": 6.6, "DD-r²SCAN": 6.6, "r²SCAN": 7.0}, "relaxation_volume_with_the_Fermi_level_at_the_conduction_band_Å3": {"HSE06": 8.8, "DD-r²SCAN": 8.9, "r²SCAN": 9.3}, "slopes_of_the_formation_energy": {"meV_per_%_of_biaxial_strain": {"(0 0 1)": {"HSE06": -128, "DD-r²SCAN": -138, "r²SCAN": -137}}, "meV_per_%_of_strain_under_uniaxial_stress": {"[1 0 0]": {"HSE06": -29, "DD-r²SCAN": -31, "r²SCAN": -30}, "[1 1 0]": {"HSE06": 6, "DD-r²SCAN": 3, "r²SCAN": 3}, "[0 1 0]": {"HSE06": -88, "DD-r²SCAN": -92, "r²SCAN": -91}}}}, {"charge": 0, "net_spin_μB": 1, "structure_in_HSE06": {"point_group_within_0.04_Å": "m", "in_words": "One Tc has 4 N at 1.87 to 2.01 Å, and lies 0.28 Å from a site of Si, which in the perfect crystal has 4 neighbours at a mean 1.73 Å. The largest moments, in μB, are 0.71 on Tc.", "nearest_atoms_Å": ["Tc 0.00 0.00 0.00", "N 1.32 -1.32 0.00", "N -0.28 0.88 -1.66", "N -0.28 0.88 1.66", "N -1.64 -1.17 0.00"]}, "Bader_charges_and_volumes_in_HSE06": "Tc +1.69 e and 12.4 Å³", "elastic_dipole_eV": {"HSE06": [9.2, 10.3, 16.9, 0.0, 0.0, -3.9], "DD-r²SCAN": [9.9, 10.9, 17.9, 0.0, 0.0, -4.1], "r²SCAN": [9.6, 10.6, 17.2, 0.0, 0.0, -4.0]}, "relaxation_volume_Å3": {"HSE06": 7.5, "DD-r²SCAN": 7.6, "r²SCAN": 7.8}, "slopes_of_the_formation_energy": {"meV_per_%_of_biaxial_strain": {"(0 0 1)": {"HSE06": -126, "DD-r²SCAN": -135, "r²SCAN": -134}}, "meV_per_%_of_strain_under_uniaxial_stress": {"[1 0 0]": {"HSE06": -29, "DD-r²SCAN": -32, "r²SCAN": -32}, "[1 1 0]": {"HSE06": 8, "DD-r²SCAN": 8, "r²SCAN": 7}, "[0 1 0]": {"HSE06": -88, "DD-r²SCAN": -93, "r²SCAN": -91}}}}, {"charge": -1, "net_spin_μB": 0, "structure_in_HSE06": {"point_group_within_0.1_Å": "m", "in_words": "One Tc has 4 N at 1.88 to 2.09 Å, and lies 0.38 Å from a site of Si, which in the perfect crystal has 4 neighbours at a mean 1.73 Å.", "nearest_atoms_Å": ["Tc 0.00 0.00 0.00", "N 0.56 1.79 0.00", "N -0.55 -0.85 1.69", "N -0.55 -0.84 -1.69", "N 1.89 -0.90 0.00"]}, "Bader_charges_and_volumes_in_HSE06": "Tc +1.39 e and 13.3 Å³", "elastic_dipole_eV": {"HSE06": [8.4, 13.7, 18.3, 0.0, 0.0, 4.8], "DD-r²SCAN": [9.2, 14.9, 19.6, 0.0, 0.0, 5.0], "r²SCAN": [9.0, 13.9, 18.3, 0.0, 0.0, 4.7]}, "relaxation_volume_Å3": {"HSE06": 8.3, "DD-r²SCAN": 8.6, "r²SCAN": 8.6}, "relaxation_volume_with_the_Fermi_level_at_the_conduction_band_Å3": {"HSE06": 6.1, "DD-r²SCAN": 6.3, "r²SCAN": 6.2}, "slopes_of_the_formation_energy": {"meV_per_%_of_biaxial_strain": {"(0 0 1)": {"HSE06": -147, "DD-r²SCAN": -162, "r²SCAN": -157}}, "meV_per_%_of_strain_under_uniaxial_stress": {"[1 0 0]": {"HSE06": -4, "DD-r²SCAN": -6, "r²SCAN": -10}, "[1 1 0]": {"HSE06": -120, "DD-r²SCAN": -128, "r²SCAN": -121}, "[0 1 0]": {"HSE06": -2, "DD-r²SCAN": -6, "r²SCAN": -5}}}}], "levels": [{"transition": "(+1/0)", "above_the_valence_band_eV": {"HSE06": 1.68, "DD-r²SCAN": 2.25, "r²SCAN": 1.3}, "growth_of_its_distance_from_the_valence_band_meV_per_GPa": {"HSE06": 6, "DD-r²SCAN": 6, "r²SCAN": 5}, "growth_of_its_distance_from_the_conduction_band_meV_per_GPa": {"HSE06": 8, "DD-r²SCAN": 8, "r²SCAN": 9}}, {"transition": "(0/-1)", "above_the_valence_band_eV": {"HSE06": 3.11, "DD-r²SCAN": 3.69, "r²SCAN": 2.62}, "growth_of_its_distance_from_the_valence_band_meV_per_GPa": {"HSE06": 5, "DD-r²SCAN": 6, "r²SCAN": 5}, "growth_of_its_distance_from_the_conduction_band_meV_per_GPa": {"HSE06": 9, "DD-r²SCAN": 8, "r²SCAN": 9}}], "agreement_of_the_methods": "Each of the defect's volumes and slopes has 3 methods. Of the 19 that aren't close to zero, they agree on every sign, and their range is a median 7% of the largest size. They agree on the order of the charges' volumes.", "series_in_HSE06": {"hydrostatic_pressure": {"volume_change_%": [-1.5, 0.0, 1.5], "pressure_GPa": [3.96, 0.0, -3.74], "band_gap_eV": [5.837, 5.784, 5.731], "charge_+1": {"change_in_formation_energy_meV": [158, 0, -158], "the_same_at_the_conduction_band_meV": [211, 0, -211], "mean_distance_from_Tc_to_its_4_nearest_N_Å": [1.871, 1.876, 1.881]}, "charge_0": {"change_in_formation_energy_meV": [179, 0, -180], "mean_distance_from_Tc_to_its_4_nearest_N_Å": [1.916, 1.921, 1.927]}, "charge_-1": {"change_in_formation_energy_meV": [199, 0, -201], "mean_distance_from_Tc_to_its_4_nearest_N_Å": [1.968, 1.976, 1.984]}, "(+1/0)_above_the_valence_band_eV": [1.702, 1.681, 1.659], "(0/-1)_above_the_valence_band_eV": [3.125, 3.105, 3.085]}, "biaxial_strain_on_(0 0 1)": {"strain_%": [-2.0, -1.0, 0.0, 1.0, 2.0], "stress_GPa": [-12.24, -6.02, 0.0, 5.8, 11.34], "volume_change_per_unit_strain": 1.59, "band_gap_eV": [5.433, 5.61, 5.784, 5.918, 5.763], "rise_of_the_valence_top_beyond_its_mean_slope_meV": [2, 1, 0, 1, 4], "charge_+1": {"change_in_formation_energy_meV": [217, 118, 0, -138, -293], "the_same_at_the_conduction_band_meV": [-134, -56, 0, -4, -314], "mean_distance_from_Tc_to_its_4_nearest_N_Å": [1.869, 1.873, 1.876, 1.88, 1.885]}, "charge_0": {"change_in_formation_energy_meV": [220, 118, 0, -136, -312], "mean_distance_from_Tc_to_its_4_nearest_N_Å": [1.911, 1.916, 1.921, 1.925, 1.926]}, "charge_-1": {"change_in_formation_energy_meV": [262, 139, 0, -155, -331], "mean_distance_from_Tc_to_its_4_nearest_N_Å": [1.959, 1.968, 1.976, 1.985, 1.992]}, "(+1/0)_above_the_valence_band_eV": [1.685, 1.681, 1.681, 1.683, 1.662], "(0/-1)_above_the_valence_band_eV": [3.146, 3.127, 3.105, 3.086, 3.087]}, "uniaxial_stress_along_[1 0 0]_unless_another_is_named": {"strain_%": [-1.0, 0.0, 1.0], "stress_GPa": [-3.38, 0.0, 3.43], "volume_change_per_unit_strain": 0.46, "band_gap_eV": [5.732, 5.784, 5.831], "charge_+1": {"direction": ["[1 1 0]", null, "[0 1 0]"], "change_in_formation_energy_meV": [-12, 0, -89], "the_same_at_the_conduction_band_meV": [-64, 0, -42], "mean_distance_from_Tc_to_its_4_nearest_N_Å": [1.877, 1.876, 1.88]}, "charge_0": {"direction": ["[1 1 0]", null, "[0 1 0]"], "change_in_formation_energy_meV": [-13, 0, -89], "mean_distance_from_Tc_to_its_4_nearest_N_Å": [1.921, 1.921, 1.925]}, "charge_-1": {"direction": ["[0 1 0]", null, "[1 1 0]"], "change_in_formation_energy_meV": [-4, 0, -122], "mean_distance_from_Tc_to_its_4_nearest_N_Å": [1.975, 1.976, 1.98]}, "(+1/0)_above_the_valence_band_eV": [1.68, 1.681, 1.681], "(0/-1)_above_the_valence_band_eV": [3.114, 3.105, 3.072]}}, "run_times": ["HSE06 relaxation and search for lower states of the perfect supercell, in the DFT code (168 atoms): 25 s on one H200.", "HSE06 relaxation and search for lower states, in the DFT code, 3 runs (168 atoms): 28 to 65 s each on one H100.", "HSE06 relaxations and searches for lower states under strain of the perfect supercell, in the DFT code, 3 runs (168 atoms): 36 to 72 s each on one H200.", "HSE06 relaxations and searches for lower states under strain of the perfect supercell, in the DFT code (168 atoms): 38 s on one H100.", "HSE06 relaxations and searches for lower states under strain, in the DFT code, 3 runs (168 atoms): 151 to 461 s each on one H100.", "DD-r²SCAN relaxation and search for lower states of the perfect supercell, in the DFT code (168 atoms): 33 s on one H100.", "DD-r²SCAN relaxation and search for lower states, in the DFT code, 3 runs (168 atoms): 36 to 120 s each on one H100.", "r²SCAN relaxation and search for lower states of the perfect supercell, in the DFT code (168 atoms): 95 s on 8 vCPUs (AMD EPYC).", "r²SCAN relaxation and search for lower states, in the DFT code, 3 runs (168 atoms): 172 to 1,381 s each on 8 vCPUs (AMD EPYC, Intel Xeon)."]}